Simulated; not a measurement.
{"material": "P6₃/mmc CuScO₂(11-20) on Fd-3m MgAl₂O₄(100)", "family": "junctions of semiconductors and insulators", "design": {"substrate": "MgAl2O4", "film": "CuScO2", "fit": 1}, "method": "One abrupt interface between two stoichiometric slabs in vacuum, at 0 K, with the film strained to the substrate. Indices are on the axes of each space group's standard setting. Each crystal was relaxed beforehand in r²SCAN+rVV10 in VASP. The learned potential PET-MAD ranked its faces and endings, and with D3 chose the arrangement, and but for magnetic metals and some other magnets set the film's thinning and inner displacements and each slab's far face, which DFT holds as they are. r²SCAN+rVV10 in our DFT code (PAW, 480 eV, dipole correction) relaxed up to 6 Å on each side of the interface, and the same atoms of each slab alone, for up to three pairs of endings. The values are those of the pair with the highest work of separation less the cost of its two cuts, which is the potential's less what the bare slabs gain in DFT. That pair's bare substrate is then looked up in a table, made once beforehand, of the slabs that this library's calculations relaxed for the same cut of that face. The lowest in the same cell and on the same k-mesh is taken, unless one on another mesh, or in a smaller cell that tiles this one, is clearly lower. Any with more paired anions is passed over. The table's slab is run as it stands, in this cell and on this k-mesh, and here it's 0.81 J/m² lower than the search's own. So the work of separation, the substrate's bare levels and the dipole are that slab's. The bare film is the search's own, and may not be its lowest. The field that carries the joined cell's band edges to the interface is still fitted with the search's own slab. Band edges are those of the unstrained bulk crystals in HSE06, plus any spin–orbit shift, lined up by the atoms' potentials in each slab's middle, and followed to the interface along any field there. The spin–orbit shifts of CuScO₂ are from r²SCAN in VASP.", "check_against_measurements": {"summary": "The valence offsets were compared with published measurements on 103 pairs, whatever face was measured, and the conduction offsets on 40, many of them derived from measured gaps. They were 0.91 and 0.93 eV off (root mean square). Half of the valence offsets were within 0.38 eV, but 19 missed by over 1 eV, and the worst by 3.9 eV. Sorted afterwards, those with a face that is said to be made neutral by a partly filled plane, or with a warning of a field, did no better than predicting no change, and those with a gap of over 6 eV were about 1.2 eV off. The work and the dipole are unchecked. About a fifth of the library was added after this comparison: most of its magnets, ordered alloys and semimetals, every crystal of over 24 atoms, and those with Pr, Nd or a noble gas.", "properties": {"valence offset": {"bar": "missed, with a mean error in a change of 0.92 eV, against a bar of 0.35 and 1.76 for predicting no change", "least_change_taken_as_resolved": "0.95 eV"}, "conduction offset": {"bar": "missed, with a mean error in a change of 0.70 eV, against a bar of 0.35 and 1.42 for predicting no change", "least_change_taken_as_resolved": "0.95 eV"}}}, "known_limit": "Our DFT code often warns that a k-mesh, which is shifted off Γ, lacks the crystal's symmetry. For 107 bulk crystals with that warning, the HSE06 gaps were within 0.1 eV of VASP's. Its effect on the slabs is untested.", "warnings": ["Nothing tests how far the two crystals would react in time, or whether this interface could be grown. Other faces, endings or oxygen contents can give very different values."], "caution": "Some of these results are doubtful; see the notes after them.", "substrate": {"formula": "MgAl2O4", "space_group": "Fd-3m", "lattice_lengths_A": [8.062, 8.062, 8.062], "face": "(100)", "cells_in_the_ending": 1, "outer_planes_before_relaxing": "AlO₂, Mg at 1.1 Å, Al₂O₄ at 2.1 Å (the cut goes through a plane of Al₂O₄, and leaves it partly filled, with AlO₂)", "on_the_relaxed_bare_face": "each element's outermost atom lies at a depth of 0.0 Å for O, 1.0 Å for Al and 1.2 Å for Mg", "hse06_gap_eV": 7.27, "r2scan_rvv10_gap_without_spin_orbit_coupling_eV": 6.22, "spin_orbit_coupling_included": false, "bare_ionisation_energy_eV": 8.99, "bare_electron_affinity_eV": 1.72}, "film": {"formula": "CuScO2", "space_group": "P6_3/mmc", "lattice_lengths_A": [3.212, 3.212, 11.378], "face": "(11-20)", "cells_in_the_ending": 1, "outer_planes_before_relaxing": "Cu₂Sc₂O₄, Cu₂Sc₂O₄ at 1.6 Å", "on_the_relaxed_bare_face": "each element's outermost atom lies at a depth of 0.0 Å for O, 0.1 Å for Cu and 0.1 Å for Sc", "note": "The lattice lengths are the unstrained crystal's, and the bare levels the strained film's.", "hse06_gap_eV": 3.65, "r2scan_rvv10_gap_without_spin_orbit_coupling_eV": 2.55, "spin_orbit_coupling_included": true, "bare_ionisation_energy_eV": 4.93, "bare_electron_affinity_eV": 1.27}, "fit": "1 cell of CuScO₂(11-20) on 2 of MgAl₂O₄(100), with [1-100] along [011], in 65.0 Å² and 222 atoms; the film is strained by +2.5% and +0.2% in the plane and −0.7% along its normal", "values": {"valence_offset_eV": null, "conduction_offset_eV": null, "work_of_separation_J_per_m2": null, "shortest_distance_across_A": null, "interface_dipole_eV": null, "alignment": null}, "standard_errors": {}, "definitions": {"valence_offset_eV": "The film's valence edge less the substrate's.", "conduction_offset_eV": "The film's conduction edge less the substrate's.", "work_of_separation_J_per_m2": "The energy to part the interface into two relaxed slabs, with the film still strained.", "shortest_distance_across_A": "The shortest distance between an atom of the substrate and one of the film.", "interface_dipole_eV": "How far joining raises the film's levels against the substrate's, from where a common vacuum level puts them."}, "search": ["MgAl₂O₄ ends, before relaxing and in one cell of its face, in AlO₂, Mg at 1.1 Å, Al₂O₄ at 2.1 Å (the cut goes through a plane of Al₂O₄, and leaves it partly filled, with AlO₂)", "CuScO₂ ends, before relaxing and in one cell of its face, in Cu₂Sc₂O₄, Cu₂Sc₂O₄ at 1.6 Å"], "other_endings": [], "bonding": null, "structure": {"cell_A": [[5.7, 0.0, 0.0], [0.0, 11.401, 0.0], [0.0, 0.0, 50.4]], "symbols": "O Al O Mg O O Al Al O O Mg O O Al Al O O Mg O O Al Al O O Mg O O Al Al O O Mg O O Al Al O O Mg O O Al Al O O Mg O O Al Al O O Mg O O Al Al O O Mg O Al O O Al O Mg O O Al Al O O Mg O O Al Al O O Mg O O Al Al O O Mg O O Al Al O O Mg O O Al Al O O Mg O O Al Al O O Mg O O Al Al O O Mg O O Al Al O O Mg O Al O Cu Cu Sc Sc O O O O Cu Cu Sc Sc O O O O Cu Cu Sc Sc O O O O Cu Cu Sc Sc O O O O Cu Cu Sc Sc O O O O Cu Cu Sc Sc O O O O Cu Cu Sc Sc O O O O Cu Cu Sc Sc O O O O Cu Cu Sc Sc O O O O Cu Cu Sc Sc O O O O Cu Cu Sc Sc O O O O Cu Cu Sc Sc O O O O", "substrate_atoms": 126, "positions_from_the_learned_potential_A": [[1.28, 3.2, 6.75], [5.66, 3.94, 7.39], [4.09, 4.57, 7.3], [2.75, 3.1, 7.92], [5.61, 1.12, 9.0], [0.09, 4.37, 9.13], [4.18, 11.31, 9.04], [1.35, 0.05, 9.36], [2.71, 4.44, 9.37], [2.79, 1.27, 9.1], [0.01, 2.7, 10.17], [1.56, 0.08, 11.17], [4.09, 0.01, 11.05], [2.87, 1.45, 11.19], [2.83, 4.28, 11.21], [4.12, 2.85, 11.29], [1.57, 2.84, 11.31], [5.64, 11.4, 12.21], [2.85, 4.12, 13.1], [2.85, 1.58, 13.1], [1.43, 2.85, 13.21], [4.28, 2.85, 13.21], [0.0, 1.58, 13.32], [5.7, 4.12, 13.32], [2.85, -0.0, 14.22], [4.43, 2.85, 15.12], [1.27, 2.85, 15.12], [-0.0, 4.28, 15.23], [-0.0, 1.43, 15.23], [1.27, -0.0, 15.34], [4.43, -0.0, 15.34], [2.85, 2.85, 16.24], [5.7, 1.27, 17.14], [5.7, 4.43, 17.14], [4.28, -0.0, 17.24], [1.43, -0.0, 17.24], [2.85, 4.43, 17.35], [2.85, 1.27, 17.35], [5.7, 2.85, 18.25], [1.58, -0.0, 19.15], [4.12, -0.0, 19.15], [2.85, 1.43, 19.26], [2.85, 4.28, 19.26], [4.12, 2.85, 19.37], [1.58, 2.85, 19.37], [5.7, 11.35, 20.26], [2.86, 4.12, 21.17], [2.85, 1.59, 21.15], [1.44, 2.87, 21.27], [4.26, 2.86, 21.25], [0.01, 1.6, 21.27], [5.68, 4.1, 21.39], [2.91, 0.03, 22.28], [4.42, 2.79, 23.2], [1.27, 2.8, 23.21], [5.67, 4.23, 23.31], [5.69, 1.38, 23.06], [1.32, 0.09, 23.39], [4.55, 0.02, 23.25], [2.86, 2.8, 24.47], [0.09, 4.21, 25.23], [1.61, 11.32, 25.18], [3.04, 1.04, 25.29], [1.28, 8.9, 6.75], [5.66, 9.64, 7.39], [4.09, 10.27, 7.3], [2.75, 8.8, 7.92], [5.61, 6.82, 9.0], [0.09, 10.07, 9.13], [4.18, 5.61, 9.04], [1.35, 5.75, 9.36], [2.71, 10.14, 9.37], [2.79, 6.97, 9.1], [0.01, 8.4, 10.17], [1.56, 5.78, 11.17], [4.09, 5.71, 11.05], [2.87, 7.15, 11.19], [2.83, 9.98, 11.21], [4.12, 8.55, 11.29], [1.57, 8.54, 11.31], [5.64, 5.7, 12.21], [2.85, 9.82, 13.1], [2.85, 7.28, 13.1], [1.43, 8.55, 13.21], [4.28, 8.55, 13.21], [0.0, 7.28, 13.32], [5.7, 9.82, 13.32], [2.85, 5.7, 14.22], [4.43, 8.55, 15.12], [1.27, 8.55, 15.12], [-0.0, 9.98, 15.23], [-0.0, 7.13, 15.23], [1.27, 5.7, 15.34], [4.43, 5.7, 15.34], [2.85, 8.55, 16.24], [5.7, 6.97, 17.14], [5.7, 10.13, 17.14], [4.28, 5.7, 17.24], [1.43, 5.7, 17.24], [2.85, 10.13, 17.35], [2.85, 6.97, 17.35], [5.7, 8.55, 18.25], [1.58, 5.7, 19.15], [4.12, 5.7, 19.15], [2.85, 7.13, 19.26], [2.85, 9.98, 19.26], [4.12, 8.55, 19.37], [1.58, 8.55, 19.37], [0.01, 5.7, 20.29], [2.85, 9.83, 21.17], [2.85, 7.27, 21.16], [1.42, 8.54, 21.31], [4.26, 8.55, 21.3], [5.67, 7.27, 21.43], [0.0, 9.79, 21.4], [2.93, 5.7, 22.28], [4.36, 8.54, 23.24], [1.29, 8.53, 23.19], [5.66, 9.95, 23.34], [5.64, 7.11, 23.35], [1.3, 5.62, 23.32], [4.44, 5.63, 23.46], [2.8, 8.52, 24.45], [0.15, 10.13, 25.11], [1.53, 5.74, 25.07], [0.17, 6.92, 25.18], [0.18, 7.91, 43.51], [3.61, 2.2, 43.5], [1.89, 10.76, 43.52], [1.89, 5.05, 43.52], [0.17, 9.72, 43.64], [3.61, 0.39, 43.64], [3.61, 4.02, 43.64], [0.17, 6.09, 43.65], [2.79, 7.91, 42.06], [0.99, 2.21, 42.05], [4.74, 10.76, 42.25], [4.74, 5.06, 42.25], [2.85, 9.73, 42.11], [0.93, 0.39, 42.11], [0.93, 4.03, 42.11], [2.85, 6.09, 42.12], [0.01, 7.91, 40.56], [3.78, 2.21, 40.56], [1.89, 10.76, 40.48], [1.89, 5.06, 40.49], [0.0, 9.75, 40.54], [3.78, 0.37, 40.54], [3.79, 4.05, 40.54], [0.0, 6.07, 40.54], [2.85, 7.91, 38.96], [0.94, 2.21, 38.96], [4.74, 10.76, 38.96], [4.74, 5.06, 38.96], [2.85, 9.74, 38.96], [0.94, 0.38, 38.96], [0.94, 4.04, 38.96], [2.85, 6.08, 38.96], [5.7, 7.91, 37.37], [3.79, 2.21, 37.37], [1.89, 10.76, 37.36], [1.89, 5.06, 37.37], [5.7, 9.74, 37.36], [3.79, 0.38, 37.36], [3.79, 4.04, 37.37], [0.0, 6.08, 37.37], [2.85, 7.91, 35.77], [0.94, 2.21, 35.77], [4.74, 10.76, 35.77], [4.74, 5.06, 35.77], [2.85, 9.74, 35.77], [0.94, 0.38, 35.77], [0.94, 4.04, 35.77], [2.85, 6.08, 35.77], [5.7, 7.91, 34.17], [3.79, 2.21, 34.17], [1.89, 10.76, 34.17], [1.89, 5.06, 34.17], [5.7, 9.74, 34.17], [3.79, 0.38, 34.17], [3.79, 4.04, 34.18], [0.0, 6.08, 34.17], [2.85, 7.91, 32.58], [0.94, 2.21, 32.58], [4.74, 10.76, 32.58], [4.74, 5.06, 32.58], [2.85, 9.74, 32.58], [0.94, 0.38, 32.58], [0.94, 4.04, 32.58], [2.85, 6.08, 32.58], [0.03, 7.89, 31.01], [3.77, 2.21, 30.98], [1.87, 10.76, 31.02], [1.92, 5.05, 31.01], [5.68, 9.71, 31.04], [3.75, 0.37, 31.01], [3.81, 4.06, 30.98], [0.04, 6.07, 30.98], [2.75, 7.87, 29.39], [0.92, 2.17, 29.45], [4.69, 10.69, 29.4], [4.8, 5.08, 29.35], [2.76, 9.69, 29.4], [0.86, 0.35, 29.48], [0.99, 4.0, 29.39], [2.84, 6.04, 29.3], [0.06, 7.85, 27.8], [3.81, 2.2, 27.96], [1.74, 10.77, 27.9], [1.99, 4.8, 27.87], [5.67, 9.7, 27.91], [3.68, 0.37, 27.97], [3.86, 4.03, 27.93], [0.11, 5.97, 27.7], [2.35, 8.15, 27.02], [0.35, 2.57, 26.08], [4.46, 11.2, 26.1], [4.49, 5.6, 25.91], [2.66, 9.99, 26.02], [0.66, 0.79, 26.51], [2.6, 4.44, 25.74], [2.85, 6.92, 25.63]], "relaxed_positions_A": [[1.28, 3.2, 6.75], [5.66, 3.94, 7.39], [4.09, 4.57, 7.3], [2.75, 3.1, 7.92], [5.61, 1.12, 9.0], [0.09, 4.37, 9.13], [4.18, 11.31, 9.04], [1.35, 0.05, 9.36], [2.71, 4.44, 9.37], [2.79, 1.27, 9.1], [0.01, 2.7, 10.17], [1.56, 0.08, 11.17], [4.09, 0.01, 11.05], [2.87, 1.45, 11.19], [2.83, 4.28, 11.21], [4.12, 2.85, 11.29], [1.57, 2.84, 11.31], [5.64, 11.4, 12.21], [2.85, 4.12, 13.1], [2.85, 1.58, 13.1], [1.43, 2.85, 13.21], [4.28, 2.85, 13.21], [0.0, 1.58, 13.32], [5.7, 4.12, 13.32], [2.85, 0.0, 14.22], [4.43, 2.85, 15.12], [1.27, 2.85, 15.12], [0.0, 4.28, 15.23], [0.0, 1.43, 15.23], [1.27, 0.0, 15.34], [4.43, 0.0, 15.34], [2.85, 2.85, 16.24], [5.7, 1.27, 17.14], [5.7, 4.43, 17.14], [4.28, 0.0, 17.24], [1.43, 0.0, 17.24], [2.85, 4.43, 17.35], [2.85, 1.27, 17.35], [5.7, 2.85, 18.25], [1.58, 0.0, 19.15], [4.12, 0.0, 19.15], [2.85, 1.43, 19.26], [2.85, 4.28, 19.26], [4.12, 2.85, 19.37], [1.58, 2.85, 19.37], [5.7, 11.35, 20.25], [2.85, 4.13, 21.16], [2.85, 1.59, 21.15], [1.44, 2.87, 21.27], [4.26, 2.87, 21.26], [0.01, 1.59, 21.29], [5.7, 4.11, 21.4], [2.92, 0.04, 22.3], [4.41, 2.8, 23.2], [1.26, 2.79, 23.21], [5.67, 4.22, 23.34], [5.68, 1.39, 23.08], [1.3, 0.07, 23.39], [4.53, 0.03, 23.35], [2.85, 2.86, 24.48], [0.02, 4.17, 25.26], [1.57, 11.33, 25.18], [2.94, 1.12, 25.31], [1.28, 8.9, 6.75], [5.66, 9.64, 7.39], [4.09, 10.27, 7.3], [2.75, 8.8, 7.92], [5.61, 6.82, 9.0], [0.09, 10.07, 9.13], [4.18, 5.61, 9.04], [1.35, 5.75, 9.36], [2.71, 10.14, 9.37], [2.79, 6.97, 9.1], [0.01, 8.4, 10.17], [1.56, 5.78, 11.17], [4.09, 5.71, 11.05], [2.87, 7.15, 11.19], [2.83, 9.98, 11.21], [4.12, 8.55, 11.29], [1.57, 8.54, 11.31], [5.64, 5.7, 12.21], [2.85, 9.82, 13.1], [2.85, 7.28, 13.1], [1.43, 8.55, 13.21], [4.28, 8.55, 13.21], [0.0, 7.28, 13.32], [5.7, 9.82, 13.32], [2.85, 5.7, 14.22], [4.43, 8.55, 15.12], [1.27, 8.55, 15.12], [0.0, 9.98, 15.23], [0.0, 7.13, 15.23], [1.27, 5.7, 15.34], [4.43, 5.7, 15.34], [2.85, 8.55, 16.24], [5.7, 6.97, 17.14], [5.7, 10.13, 17.14], [4.28, 5.7, 17.24], [1.43, 5.7, 17.24], [2.85, 10.13, 17.35], [2.85, 6.97, 17.35], [5.7, 8.55, 18.25], [1.58, 5.7, 19.15], [4.12, 5.7, 19.15], [2.85, 7.13, 19.26], [2.85, 9.98, 19.26], [4.12, 8.55, 19.37], [1.58, 8.55, 19.37], [0.01, 5.7, 20.29], [2.85, 9.84, 21.18], [2.85, 7.28, 21.17], [1.43, 8.54, 21.31], [4.27, 8.55, 21.3], [5.68, 7.27, 21.43], [0.0, 9.8, 21.41], [2.93, 5.7, 22.28], [4.39, 8.55, 23.23], [1.3, 8.54, 23.2], [5.67, 9.96, 23.35], [5.65, 7.12, 23.35], [1.32, 5.62, 23.35], [4.46, 5.64, 23.46], [2.83, 8.6, 24.42], [0.13, 10.12, 25.13], [1.58, 5.83, 25.1], [0.18, 6.93, 25.2], [0.16, 7.84, 43.52], [3.6, 2.14, 43.52], [1.88, 10.69, 43.53], [1.88, 4.99, 43.54], [0.16, 9.66, 43.65], [3.6, 0.33, 43.65], [3.6, 3.95, 43.65], [0.16, 6.03, 43.66], [2.77, 7.84, 42.07], [0.98, 2.14, 42.07], [4.73, 10.69, 42.26], [4.73, 5.0, 42.26], [2.84, 9.66, 42.12], [0.92, 0.32, 42.13], [0.92, 3.96, 42.12], [2.84, 6.03, 42.13], [0.0, 7.84, 40.58], [3.76, 2.14, 40.58], [1.88, 10.7, 40.5], [1.88, 5.0, 40.5], [-0.01, 9.68, 40.55], [3.77, 0.31, 40.55], [3.77, 3.98, 40.56], [-0.01, 6.01, 40.56], [2.83, 7.85, 38.97], [0.92, 2.15, 38.97], [4.73, 10.7, 38.97], [4.73, 5.0, 38.97], [2.84, 9.68, 38.97], [0.92, 0.31, 38.97], [0.92, 3.98, 38.97], [2.84, 6.01, 38.97], [5.68, 7.85, 37.38], [3.77, 2.15, 37.38], [1.88, 10.7, 37.38], [1.88, 5.0, 37.38], [5.69, 9.68, 37.38], [3.77, 0.31, 37.38], [3.77, 3.98, 37.38], [-0.01, 6.01, 37.38], [2.83, 7.85, 35.78], [0.92, 2.15, 35.78], [4.73, 10.7, 35.78], [4.73, 5.0, 35.78], [2.84, 9.68, 35.78], [0.92, 0.31, 35.78], [0.92, 3.98, 35.78], [2.84, 6.01, 35.78], [5.68, 7.85, 34.19], [3.77, 2.15, 34.19], [1.88, 10.7, 34.19], [1.88, 5.0, 34.19], [5.69, 9.68, 34.19], [3.77, 0.31, 34.19], [3.77, 3.98, 34.19], [-0.01, 6.01, 34.19], [2.83, 7.85, 32.59], [0.92, 2.15, 32.59], [4.73, 10.7, 32.59], [4.73, 5.0, 32.59], [2.84, 9.68, 32.59], [0.92, 0.31, 32.59], [0.92, 3.98, 32.59], [2.84, 6.01, 32.59], [0.02, 7.83, 31.03], [3.78, 2.14, 30.97], [1.86, 10.69, 31.03], [1.9, 4.98, 31.02], [5.68, 9.65, 31.06], [3.75, 0.29, 31.01], [3.79, 3.99, 31.01], [0.02, 6.01, 31.0], [2.72, 7.81, 29.41], [0.87, 2.12, 29.52], [4.69, 10.59, 29.39], [4.77, 5.02, 29.36], [2.76, 9.63, 29.4], [0.85, 0.31, 29.5], [0.93, 3.94, 29.43], [2.81, 5.98, 29.33], [0.13, 7.76, 27.88], [3.78, 2.1, 28.06], [1.74, 10.8, 27.91], [1.96, 4.73, 27.88], [5.79, 9.58, 28.01], [3.69, 0.27, 27.94], [3.78, 3.9, 28.03], [0.06, 5.9, 27.7], [2.44, 8.13, 27.06], [0.28, 2.53, 26.09], [4.39, 11.27, 25.98], [4.49, 5.65, 25.9], [2.66, 10.0, 25.93], [0.6, 0.77, 26.52], [2.58, 4.52, 25.78], [2.89, 7.01, 25.56]], "largest_force_eV_per_A": 0.07}, "notes_on_the_results": {"warnings": ["MgAl₂O₄'s bare levels, and so the dipole, are those of its partly filled plane, and may be far from a real surface's. So may the line-up, where the crystals hardly bond.", "The joined cell has rearranged, moving an atom of O in MgAl₂O₄ by 2.7 Å and an atom of O in CuScO₂ by 1.8 Å, and another search could end elsewhere.", "The crystals have begun to react or mix, and the values include that. These atoms have lost at least half of their shortest bonds to their own crystal, and are bonded to the other: 1 Cu of CuScO₂ (from O to O) and 1 O of CuScO₂ (from Cu to Al).", "Alone, the slab of MgAl₂O₄ has rearranged, moving an atom of O by 2.8 Å. Its bare levels are that slab's, and the work is measured against it.", "The method joins the film to the table's slab again only where under 0.5 J/m² of work is left, so this joined cell is the search's own, and may not be the lowest. A lower one would have a higher work, and could have another line-up and dipole.", "The comparison with measurements had each search's own bare slabs and joined cell, so it doesn't test a work that is found this way."], "why_null": "Values of valence_offset_eV, conduction_offset_eV, work_of_separation_J_per_m2, shortest_distance_across_A, interface_dipole_eV, alignment and bonding that aren't known to be sound are left out."}, "run_times": ["structure search with the learned potential PET-MAD and D3 (222 atoms): 1,019 s on 16 vCPUs (AMD EPYC).", "r²SCAN+rVV10 potentials and edges of a bulk crystal in our DFT code, 2 runs (8 to 14 atoms): 4 s each on 16 vCPUs (AMD EPYC).", "HSE06 band edges of a bulk crystal in our DFT code, 2 runs (8 to 14 atoms): 6 to 11 s each on 16 vCPUs (AMD EPYC, Intel Xeon).", "r²SCAN+rVV10 relaxation of a slab in our DFT code, 3 runs (96 to 222 atoms): 114 to 952 s each on 16 vCPUs (Intel Xeon).", "r²SCAN+rVV10 single point of a slab in our DFT code, 3 runs (96 to 222 atoms): 51 to 228 s each on 16 vCPUs (AMD EPYC, Intel Xeon).", "r²SCAN+rVV10 single point of the table's slab in our DFT code (126 atoms): 47 s on 16 vCPUs (Intel Xeon).", "HSE06 band edges of MgAl₂O₄, at listed points and over the zone, in our DFT code (14 atoms): 17 s on 16 vCPUs (AMD EPYC).", "HSE06 band edges of CuScO₂, at listed points and over the zone, in our DFT code (8 atoms): 10 s on 16 vCPUs (AMD EPYC)."]}